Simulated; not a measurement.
{"material": "P-3m1 BaMg₂P₂(10-11) on Fm-3m GeTe(100)", "family": "junctions of semiconductors and insulators", "design": {"substrate": "GeTe Fm-3m", "film": "BaMg2P2", "fit": 1}, "method": "One abrupt interface between two stoichiometric slabs in vacuum, at 0 K, with the film strained to the substrate. Indices are on the axes of each space group's standard setting. Each crystal was relaxed beforehand in r²SCAN+rVV10 in VASP. The learned potential PET-MAD ranked its faces and endings, and with D3 chose the arrangement, and but for magnetic metals and some other magnets set the film's thinning and inner displacements and each slab's far face, which DFT holds as they are. r²SCAN+rVV10 in our DFT code (PAW, 480 eV, dipole correction) relaxed up to 6 Å on each side of the interface, and the same atoms of each slab alone, for up to three pairs of endings. The values are those of the pair with the highest work of separation less the cost of its two cuts, which is the potential's less what the bare slabs gain in DFT. Band edges are those of the unstrained bulk crystals in HSE06, plus any spin–orbit shift from r²SCAN in VASP, lined up by the atoms' potentials in each slab's middle, and followed to the interface along any field there.", "check_against_measurements": {"summary": "The valence offsets were compared with published measurements on 103 pairs, whatever face was measured, and the conduction offsets on 40, many of them derived from measured gaps. They were 0.91 and 0.93 eV off (root mean square). Half of the valence offsets were within 0.38 eV, but 19 missed by over 1 eV, and the worst by 3.9 eV. Sorted afterwards, those with a face that is said to be made neutral by a partly filled plane, or with a warning of a field, did no better than predicting no change, and those with a gap of over 6 eV were about 1.2 eV off. The work and the dipole are unchecked. About a fifth of the library was added after this comparison: most of its magnets, ordered alloys and semimetals, every crystal of over 24 atoms, and those with Pr, Nd or a noble gas.", "properties": {"valence offset": {"bar": "missed, with a mean error in a change of 0.92 eV, against a bar of 0.35 and 1.76 for predicting no change", "least_change_taken_as_resolved": "0.95 eV"}, "conduction offset": {"bar": "missed, with a mean error in a change of 0.70 eV, against a bar of 0.35 and 1.42 for predicting no change", "least_change_taken_as_resolved": "0.95 eV"}}}, "known_limit": "Our DFT code often warns that a k-mesh, which is shifted off Γ, lacks the crystal's symmetry. For 107 bulk crystals with that warning, the HSE06 gaps were within 0.1 eV of VASP's. Its effect on the slabs is untested.", "warnings": ["Spin–orbit coupling may close or invert GeTe's gap, which these edges don't allow for, so they may be out by a few tenths of an eV.", "Nothing tests how far the two crystals would react in time, or whether this interface could be grown. Other faces, endings or oxygen contents can give very different values."], "substrate": {"formula": "GeTe", "space_group": "Fm-3m", "lattice_lengths_A": [5.945, 5.945, 5.945], "face": "(100)", "cells_in_the_ending": 1, "outer_planes_before_relaxing": "GeTe, GeTe at 3.0 Å", "on_the_relaxed_bare_face": "each element's outermost atom lies at a depth of 0.0 Å for Te and 0.2 Å for Ge", "hse06_gap_eV": 0.28, "r2scan_rvv10_gap_without_spin_orbit_coupling_eV": 0.12, "spin_orbit_coupling_included": true, "bare_ionisation_energy_eV": 4.28, "bare_electron_affinity_eV": 4.0}, "film": {"formula": "BaMg2P2", "space_group": "P-3m1", "lattice_lengths_A": [4.35, 4.35, 7.578], "face": "(10-11)", "cells_in_the_ending": 1, "outer_planes_before_relaxing": "Mg, BaP at 0.9 Å, P at 1.2 Å, Mg at 2.0 Å", "on_the_relaxed_bare_face": "each element's outermost atom lies at a depth of 0.0 Å for Mg, 0.5 Å for P and 0.6 Å for Ba", "note": "The lattice lengths are the unstrained crystal's, and the bare levels the strained film's.", "hse06_gap_eV": 1.76, "r2scan_rvv10_gap_without_spin_orbit_coupling_eV": 1.44, "spin_orbit_coupling_included": true, "bare_ionisation_energy_eV": 3.75, "bare_electron_affinity_eV": 2.0}, "fit": "2 cells of BaMg₂P₂(10-11) on 4 of GeTe(100), with [1-210] along [011], in 70.7 Å² and 134 atoms; the film is strained by −0.7% and −3.4% in the plane and +0.9% along its normal", "values": {"valence_offset_eV": -0.98, "conduction_offset_eV": 0.5, "work_of_separation_J_per_m2": 0.74, "shortest_distance_across_A": 2.55, "interface_dipole_eV": -1.51, "alignment": "straddling (type I), with the lower conduction edge in GeTe and the higher valence edge in GeTe"}, "standard_errors": {}, "definitions": {"valence_offset_eV": "The film's valence edge less the substrate's.", "conduction_offset_eV": "The film's conduction edge less the substrate's.", "work_of_separation_J_per_m2": "The energy to part the interface into two relaxed slabs, with the film still strained.", "shortest_distance_across_A": "The shortest distance between an atom of the substrate and one of the film.", "interface_dipole_eV": "How far joining raises the film's levels against the substrate's, from where a common vacuum level puts them."}, "search": ["the learned potential PET-MAD, with D3's dispersion, relaxed 32 placings, and has a work of separation of 0.78 J/m² for this one", "GeTe ends, before relaxing and in one cell of its face, in GeTe, GeTe at 3.0 Å", "BaMg₂P₂ ends, before relaxing and in one cell of its face, in Mg, BaP at 0.9 Å, P at 1.2 Å, Mg at 2.0 Å"], "other_endings": [], "bonding": "shortest distance across 2.55 Å (P–Ge, the film's atom first); contacts within 1.17 times their covalent radii and 0.7 Å of both atoms' shortest: P–Ge 2.8 per nm² at 2.55–2.60 Å, Mg–Te 2.8 per nm² at 2.81–3.25 Å, Mg–Ge 1.4 per nm² at 2.89 Å, Ba–Te 4.2 per nm² at 3.32–3.71 Å, Ba–Ge 1.4 per nm² at 3.76 Å", "structure": {"cell_A": [[4.204, 0.0, 0.0], [0.0, 16.814, 0.0], [0.0, 0.0, 60.48]], "symbols": "Ge Te Ge Te Ge Te Ge Te Ge Te Ge Te Ge Te Ge Te Ge Te Ge Te Ge Te Ge Te Ge Te Ge Te Ge Te Ge Te Ge Te Ge Te Ge Te Ge Te Ge Te Ge Te Ge Te Ge Te Ge Te Ge Te Ge Te Ge Te Ge Te Ge Te Ge Te Ge Te Mg P Ba P Mg Mg P Ba P Mg Mg P Ba P Mg Mg P Ba P Mg Mg P Ba P Mg Mg P Ba P Mg Mg P Ba P Mg Mg P Ba P Mg Mg P Ba P Mg Mg P Ba P Mg Mg P Ba P Mg Mg P Ba P Mg Mg P Ba P Mg Mg P Ba P Mg", "substrate_atoms": 64, "positions_from_the_learned_potential_A": [[2.1, 2.27, 7.8], [0.0, 16.69, 7.63], [4.2, 0.09, 10.46], [2.1, 2.0, 10.58], [2.1, 2.1, 13.6], [0.0, 0.0, 13.6], [0.0, 0.0, 16.57], [2.1, 2.1, 16.57], [2.1, 2.1, 19.55], [0.0, 0.0, 19.55], [0.0, 0.0, 22.52], [2.1, 2.1, 22.52], [2.1, 2.24, 25.48], [4.2, 16.77, 25.45], [4.19, 0.23, 28.93], [2.1, 2.03, 28.46], [2.1, 6.47, 7.8], [0.0, 4.08, 7.63], [4.2, 4.3, 10.46], [2.1, 6.2, 10.58], [2.1, 6.31, 13.6], [0.0, 4.2, 13.6], [0.0, 4.2, 16.57], [2.1, 6.31, 16.57], [2.1, 6.31, 19.55], [0.0, 4.2, 19.55], [0.0, 4.2, 22.52], [2.1, 6.31, 22.52], [2.1, 6.27, 25.65], [4.2, 4.12, 25.48], [4.18, 4.46, 29.35], [2.09, 6.19, 28.56], [2.1, 10.68, 7.8], [0.0, 8.29, 7.63], [4.2, 8.5, 10.46], [2.1, 10.41, 10.58], [2.1, 10.51, 13.6], [0.0, 8.41, 13.6], [4.2, 8.41, 16.57], [2.1, 10.51, 16.57], [2.1, 10.51, 19.55], [4.2, 8.41, 19.55], [0.0, 8.41, 22.52], [2.1, 10.51, 22.52], [2.1, 10.62, 25.52], [4.2, 8.28, 25.64], [4.2, 8.66, 28.33], [2.09, 10.46, 28.41], [2.1, 14.88, 7.8], [0.0, 12.49, 7.63], [4.2, 12.7, 10.46], [2.1, 14.61, 10.58], [2.1, 14.71, 13.6], [0.0, 12.61, 13.6], [0.0, 12.61, 16.57], [2.1, 14.71, 16.57], [2.1, 14.71, 19.55], [0.0, 12.61, 19.55], [0.0, 12.61, 22.52], [2.1, 14.71, 22.52], [2.1, 14.94, 25.39], [4.2, 12.53, 25.58], [4.2, 12.86, 28.33], [2.09, 14.67, 28.28], [4.16, 7.74, 52.85], [2.06, 6.49, 52.39], [4.16, 4.02, 52.29], [4.16, 10.06, 51.94], [2.06, 8.87, 51.08], [2.06, 6.04, 49.8], [4.16, 4.78, 49.02], [4.16, 10.78, 48.76], [2.06, 8.34, 48.55], [4.16, 7.09, 47.79], [4.16, 4.34, 46.38], [2.06, 3.1, 45.57], [2.06, 9.08, 45.38], [4.16, 6.66, 45.2], [2.06, 5.43, 44.39], [2.06, 2.67, 42.98], [2.06, 9.84, 42.16], [4.16, 7.42, 41.98], [2.06, 5.0, 41.8], [4.16, 3.76, 40.98], [2.06, 9.41, 39.58], [4.16, 8.17, 38.76], [2.06, 5.75, 38.57], [4.16, 3.33, 38.39], [4.16, 10.5, 37.58], [4.16, 7.75, 36.17], [2.06, 6.47, 35.36], [4.16, 4.09, 35.18], [4.16, 10.07, 35.0], [2.06, 8.88, 34.19], [2.06, 6.13, 32.78], [4.16, 4.86, 31.84], [4.17, 10.87, 31.43], [2.06, 8.41, 31.7], [4.16, 7.31, 30.82], [2.06, 16.15, 52.85], [4.16, 14.9, 52.39], [2.06, 12.42, 52.29], [2.06, 1.66, 51.94], [4.16, 0.46, 51.08], [4.16, 14.45, 49.8], [2.06, 13.19, 49.02], [2.06, 2.37, 48.76], [4.16, 16.75, 48.55], [2.06, 15.5, 47.79], [2.06, 12.75, 46.38], [4.16, 11.5, 45.57], [4.16, 0.68, 45.38], [2.06, 15.07, 45.2], [4.16, 13.83, 44.39], [4.16, 11.08, 42.98], [4.16, 1.43, 42.16], [2.06, 15.82, 41.98], [4.16, 13.41, 41.8], [2.06, 12.17, 40.98], [4.16, 1.01, 39.58], [2.06, 16.58, 38.76], [4.16, 14.16, 38.57], [2.06, 11.74, 38.39], [2.06, 2.09, 37.58], [2.06, 16.15, 36.17], [4.16, 14.94, 35.39], [2.06, 12.44, 35.22], [2.06, 1.67, 34.94], [4.16, 0.41, 34.2], [4.16, 14.33, 32.9], [2.06, 13.17, 32.13], [2.06, 2.37, 31.76], [4.17, 16.75, 31.52], [2.06, 15.38, 31.0]], "relaxed_positions_A": [[2.1, 2.27, 7.8], [0.0, 16.69, 7.63], [4.2, 0.09, 10.46], [2.1, 2.0, 10.58], [2.1, 2.1, 13.6], [0.0, 0.0, 13.6], [0.0, 0.0, 16.57], [2.1, 2.1, 16.57], [2.1, 2.1, 19.55], [0.0, 0.0, 19.55], [0.0, 0.0, 22.52], [2.1, 2.1, 22.52], [2.1, 2.25, 25.48], [4.2, 16.84, 25.45], [4.19, 0.26, 28.98], [2.09, 2.1, 28.49], [2.1, 6.47, 7.8], [0.0, 4.08, 7.63], [4.2, 4.3, 10.46], [2.1, 6.2, 10.58], [2.1, 6.31, 13.6], [0.0, 4.2, 13.6], [0.0, 4.2, 16.57], [2.1, 6.31, 16.57], [2.1, 6.31, 19.55], [0.0, 4.2, 19.55], [0.0, 4.2, 22.52], [2.1, 6.31, 22.52], [2.1, 6.26, 25.68], [4.2, 4.18, 25.48], [4.18, 4.45, 29.35], [2.09, 6.24, 28.57], [2.1, 10.68, 7.8], [0.0, 8.29, 7.63], [4.2, 8.5, 10.46], [2.1, 10.41, 10.58], [2.1, 10.51, 13.6], [0.0, 8.41, 13.6], [4.2, 8.41, 16.57], [2.1, 10.51, 16.57], [2.1, 10.51, 19.55], [4.2, 8.41, 19.55], [0.0, 8.41, 22.52], [2.1, 10.51, 22.52], [2.1, 10.64, 25.54], [4.2, 8.36, 25.63], [4.21, 8.69, 28.32], [2.1, 10.55, 28.41], [2.1, 14.88, 7.8], [0.0, 12.49, 7.63], [4.2, 12.7, 10.46], [2.1, 14.61, 10.58], [2.1, 14.71, 13.6], [0.0, 12.61, 13.6], [0.0, 12.61, 16.57], [2.1, 14.71, 16.57], [2.1, 14.71, 19.55], [0.0, 12.61, 19.55], [0.0, 12.61, 22.52], [2.1, 14.71, 22.52], [2.1, 14.98, 25.38], [4.2, 12.61, 25.56], [4.2, 12.92, 28.29], [2.1, 14.76, 28.26], [4.17, 7.75, 52.91], [2.07, 6.5, 52.44], [4.17, 4.03, 52.34], [4.17, 10.07, 51.99], [2.07, 8.88, 51.13], [2.06, 6.05, 49.86], [4.17, 4.79, 49.07], [4.17, 10.78, 48.81], [2.06, 8.35, 48.61], [4.17, 7.1, 47.84], [4.17, 4.35, 46.44], [2.06, 3.11, 45.62], [2.06, 9.09, 45.43], [4.17, 6.67, 45.25], [2.06, 5.43, 44.44], [2.06, 2.68, 43.03], [2.06, 9.85, 42.21], [4.17, 7.43, 42.03], [2.07, 5.01, 41.85], [4.17, 3.77, 41.03], [2.06, 9.42, 39.63], [4.17, 8.18, 38.81], [2.06, 5.76, 38.62], [4.17, 3.34, 38.44], [4.17, 10.51, 37.63], [4.17, 7.76, 36.22], [2.07, 6.47, 35.4], [4.17, 4.09, 35.22], [4.17, 10.07, 35.05], [2.06, 8.87, 34.22], [2.07, 6.12, 32.8], [4.17, 4.84, 31.87], [4.17, 10.86, 31.43], [2.06, 8.41, 31.72], [4.16, 7.29, 30.84], [2.07, 16.16, 52.91], [4.17, 14.91, 52.44], [2.07, 12.43, 52.34], [2.07, 1.67, 51.99], [4.17, 0.47, 51.13], [4.17, 14.46, 49.86], [2.06, 13.2, 49.07], [2.06, 2.38, 48.81], [4.17, 16.76, 48.61], [2.06, 15.51, 47.84], [2.06, 12.75, 46.44], [4.17, 11.51, 45.62], [4.17, 0.69, 45.43], [2.07, 15.08, 45.25], [4.17, 13.84, 44.44], [4.17, 11.09, 43.03], [4.17, 1.44, 42.21], [2.06, 15.83, 42.03], [4.17, 13.42, 41.85], [2.06, 12.18, 41.03], [4.17, 1.02, 39.63], [2.06, 16.59, 38.81], [4.17, 14.17, 38.62], [2.07, 11.75, 38.44], [2.06, 2.1, 37.63], [2.06, 16.16, 36.22], [4.17, 14.94, 35.44], [2.07, 12.43, 35.24], [2.07, 1.67, 35.0], [4.17, 0.4, 34.24], [4.17, 14.33, 32.94], [2.07, 13.15, 32.16], [2.07, 2.35, 31.8], [4.17, 16.74, 31.55], [2.07, 15.35, 31.01]], "largest_force_eV_per_A": 0.059}, "run_times": ["structure search with the learned potential PET-MAD and D3 (134 atoms): 214 s on 16 vCPUs (AMD EPYC).", "r²SCAN+rVV10 potentials and edges of a bulk crystal in our DFT code, 2 runs (2 to 5 atoms): 3 to 4 s each on 16 vCPUs (AMD EPYC).", "HSE06 band edges of a bulk crystal in our DFT code, 2 runs (2 to 5 atoms): 5 to 8 s each on 16 vCPUs (AMD EPYC).", "r²SCAN+rVV10 relaxation of a slab in our DFT code, 3 runs (64 to 134 atoms): 59 to 1,487 s each on 16 vCPUs (AMD EPYC).", "r²SCAN+rVV10 single point of a slab in our DFT code, 3 runs (64 to 134 atoms): 61 to 314 s each on 16 vCPUs (AMD EPYC, Intel Xeon)."]}